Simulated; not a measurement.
{"series": "Ordered monolayers: R = phenyl; bare rutile SnO₂(110); 3.11 molecules per nm²", "what_changes": "the head", "about": "These values are gathered from the members' own records, and the series may have further members that aren't given here. A pair of members is compared in the methods that have both. The methods disagree on it if two put it in opposite orders, each by more than any stated margin, and it's otherwise too close to tell if one is within that margin. Signs are counted likewise. A percentage is null where the mean size is within the margin. Agreement between methods doesn't show that they're right.", "quantities": [{"quantity": "the energy of the equation, per molecule, in eV", "methods_and_checks": ["Plane-wave PAW DFT in VASP 6.6.1, at 0 K with no vibrations. rev-vdW-DF2 relaxed the structures, and r²SCAN+rVV10, optB88-vdW and BEEF-vdW are single points on those. These calculations missed our marks against measured monolayers, as their changes of work function are off by 69 to 87%, mostly too negative, and their energies are unchecked. A second, harder search of 55 random layers found a packing over 0.1 eV lower for 3 of them, by up to 0.3 eV (16%). It moved their changes of work function, which depend strongly on the packing, by about 0.14 eV (12%) on average, and by up to 1.6 eV."], "members": [{"member": "R–COOH → RCOO* + H*", "rev-vdW-DF2": -2.54, "r²SCAN+rVV10": -2.91, "optB88-vdW": -2.76, "BEEF-vdW": -2.19}, {"member": "R–OH → RO* + H*", "rev-vdW-DF2": -2.0, "r²SCAN+rVV10": -2.26, "optB88-vdW": -2.19, "BEEF-vdW": -1.52}, {"member": "R–PO(OH)₂ → RPO₃H* + H*", "note": "A proton has passed between the cell's heads, which hold 0 and 2 acidic H, so the equation gives only their average form.", "rev-vdW-DF2": -3.5, "r²SCAN+rVV10": -3.97, "optB88-vdW": -3.75, "BEEF-vdW": -2.93}, {"member": "R–SH → RS* + H*", "rev-vdW-DF2": -2.02, "r²SCAN+rVV10": -2.25, "optB88-vdW": -2.19, "BEEF-vdW": -1.59}, {"member": "R–SO₃H → RSO₃* + H*", "rev-vdW-DF2": -2.87, "r²SCAN+rVV10": -3.29, "optB88-vdW": -3.15, "BEEF-vdW": -2.46}], "agreement": {"margin": 0.1, "all methods": {"on_each_member's_sign": {"agree": 5, "disagree": 0}, "on_each_pair's_order": {"agree": 9, "disagree": 0, "too_close_to_tell": 1}}, "r²SCAN+rVV10 against rev-vdW-DF2": {"on_each_member's_sign": {"agree": 5, "disagree": 0}, "on_each_pair's_order": {"agree": 9, "disagree": 0, "too_close_to_tell": 1}, "mean_difference": -0.35, "mean_absolute_difference_as_percent_of_the_mean_size": 13.5, "mean_absolute_difference_in_changes_between_members_as_percent_of_their_mean_size": 16.6}, "optB88-vdW against rev-vdW-DF2": {"on_each_member's_sign": {"agree": 5, "disagree": 0}, "on_each_pair's_order": {"agree": 9, "disagree": 0, "too_close_to_tell": 1}, "mean_difference": -0.222, "mean_absolute_difference_as_percent_of_the_mean_size": 8.6, "mean_absolute_difference_in_changes_between_members_as_percent_of_their_mean_size": 7.3}, "BEEF-vdW against rev-vdW-DF2": {"on_each_member's_sign": {"agree": 5, "disagree": 0}, "on_each_pair's_order": {"agree": 9, "disagree": 0, "too_close_to_tell": 1}, "mean_difference": 0.448, "mean_absolute_difference_as_percent_of_the_mean_size": 17.3, "mean_absolute_difference_in_changes_between_members_as_percent_of_their_mean_size": 13.2}}}, {"quantity": "the change of work function, in eV", "methods_and_checks": ["Plane-wave PAW DFT in VASP 6.6.1, at 0 K with no vibrations. rev-vdW-DF2 relaxed the structures, and r²SCAN+rVV10, optB88-vdW and BEEF-vdW are single points on those. These calculations missed our marks against measured monolayers, as their changes of work function are off by 69 to 87%, mostly too negative, and their energies are unchecked. A second, harder search of 55 random layers found a packing over 0.1 eV lower for 3 of them, by up to 0.3 eV (16%). It moved their changes of work function, which depend strongly on the packing, by about 0.14 eV (12%) on average, and by up to 1.6 eV."], "members": [{"member": "R–COOH → RCOO* + H*", "rev-vdW-DF2": -2.22, "r²SCAN+rVV10": -2.29, "optB88-vdW": -2.23, "BEEF-vdW": -2.15}, {"member": "R–OH → RO* + H*", "rev-vdW-DF2": -1.24, "r²SCAN+rVV10": -1.27, "optB88-vdW": -1.25, "BEEF-vdW": -1.18}, {"member": "R–PO(OH)₂ → RPO₃H* + H*", "note": "A proton has passed between the cell's heads, which hold 0 and 2 acidic H, so the equation gives only their average form.", "rev-vdW-DF2": -1.78, "r²SCAN+rVV10": -1.83, "optB88-vdW": -1.78, "BEEF-vdW": -1.72}, {"member": "R–SH → RS* + H*", "rev-vdW-DF2": -1.32, "r²SCAN+rVV10": -1.3, "optB88-vdW": -1.33, "BEEF-vdW": -1.24}, {"member": "R–SO₃H → RSO₃* + H*", "rev-vdW-DF2": -1.6, "r²SCAN+rVV10": -1.64, "optB88-vdW": -1.61, "BEEF-vdW": -1.53}], "agreement": {"margin": 0.3, "all methods": {"on_each_member's_sign": {"agree": 5, "disagree": 0}, "on_each_pair's_order": {"agree": 7, "disagree": 0, "too_close_to_tell": 3}}, "r²SCAN+rVV10 against rev-vdW-DF2": {"on_each_member's_sign": {"agree": 5, "disagree": 0}, "on_each_pair's_order": {"agree": 7, "disagree": 0, "too_close_to_tell": 3}, "mean_difference": -0.034, "mean_absolute_difference_as_percent_of_the_mean_size": 2.6, "mean_absolute_difference_in_changes_between_members_as_percent_of_their_mean_size": 8.3}, "optB88-vdW against rev-vdW-DF2": {"on_each_member's_sign": {"agree": 5, "disagree": 0}, "on_each_pair's_order": {"agree": 7, "disagree": 0, "too_close_to_tell": 3}, "mean_difference": -0.008, "mean_absolute_difference_as_percent_of_the_mean_size": 0.5, "mean_absolute_difference_in_changes_between_members_as_percent_of_their_mean_size": 0.8}, "BEEF-vdW against rev-vdW-DF2": {"on_each_member's_sign": {"agree": 5, "disagree": 0}, "on_each_pair's_order": {"agree": 7, "disagree": 0, "too_close_to_tell": 3}, "mean_difference": 0.068, "mean_absolute_difference_as_percent_of_the_mean_size": 4.2, "mean_absolute_difference_in_changes_between_members_as_percent_of_their_mean_size": 2.1}}}]}